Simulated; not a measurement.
{"formula": "La6ReCl10", "space_group": "P1", "property": "magnetic ground state among collinear orders", "method": {"name": "r²SCAN+rVV10", "program": "dft", "known_error": "On insulators without a U in our tests, it told rightly whether a magnet has a net moment or is an antiferromagnet in 124 of 135, missed measured ordered moments by 0.4 μB on average, and gave an order to 9 of 22 that really have none. Its competing phases and elements may have used any of our builds. Put on one zero, their energies agreed within 0.13 meV per atom in nine of ten, but about one magnetic run in fifty ended in another state."}, "notes": ["The moments are spins alone, and a site's is that within a sphere whose radius is about 0.4 of its atom's shortest bond.", "A label such as La1 counts that element's sites, in the structure's order.", "The values leave out spin–orbit coupling."], "caution": "Some of these results are doubtful; see the notes after them.", "values": {"magnetic_order": "antiferromagnetic", "kind_of_order_is_decided_in_this_method": true, "net_moment_μB_per_formula_unit": 0.0, "site_moments_μB": {"La1": [0.04, -0.04], "La2": [0.06, -0.06], "La3": [0.03, -0.03], "La4": [0.04, -0.04], "La5": [0.03, -0.03], "La6": [0.04, -0.04], "Re": [0.05, -0.05]}, "list_of_orders": [{"order": "the ground state's order (spins opposed in all of the La3–Re pairs at 2.56 Å, all of the La2–La3 pairs at 4.35 Å, all of the La2–La4 pairs at 4.65 Å, all of the La5–La6 pairs at 4.83 Å, all of the La2–La6 pairs at 5.71 Å, all of the La3–La5 pairs at 5.73 Å and all of the La1–La2 pairs at 5.74 Å)", "energy_meV_per_magnetic_atom": -1.0}, {"order": "spins opposed in all of the La3–Re pairs at 2.56 Å, none of the La2–La3 pairs at 4.35 Å, all of the La2–La4 pairs at 4.65 Å, none of the La5–La6 pairs at 4.83 Å, none of the La2–La6 pairs at 5.71 Å, none of the La3–La5 pairs at 5.73 Å and none of the La1–La2 pairs at 5.74 Å", "energy_meV_per_magnetic_atom": -1.0}, {"order": "spins opposed in all of the La3–Re pairs at 2.56 Å, all of the La2–La3 pairs at 4.35 Å, all of the La2–La4 pairs at 4.65 Å, none of the La5–La6 pairs at 4.83 Å, none of the La2–La6 pairs at 5.71 Å, none of the La3–La5 pairs at 5.73 Å and all of the La1–La2 pairs at 5.74 Å", "energy_meV_per_magnetic_atom": -0.6}, {"order": "parallel spins", "energy_meV_per_magnetic_atom": 0}]}, "structure": {"cell": {"a": 7.574, "b": 8.953, "c": 8.946, "alpha": 110.09, "beta": 111.89, "gamma": 98.86}, "sites": [["La", "1a", 0, 0, 0], ["La", "1a", 0.1374, 0.3661, 0.8763], ["La", "1a", 0.3055, 0.7959, 0.7794], ["La", "1a", 0.4442, 0.157, 0.654], ["La", "1a", 0.5869, 0.2745, 0.1973], ["La", "1a", 0.8583, 0.8791, 0.4567], ["Re", "1a", 0.2249, 0.0708, 0.8264], ["Cl", "1a", -0.0046, 0.6597, 0.8624], ["Cl", "1a", 0.1396, 0.8869, 0.3096], ["Cl", "1a", 0.3062, 0.2701, 0.344], ["Cl", "1a", 0.44, 0.4957, 0.7886], ["Cl", "1a", 0.4781, 0.5767, 0.2215], ["Cl", "1a", 0.6088, 0.8707, 0.6546], ["Cl", "1a", 0.6763, 0.9516, 0.125], ["Cl", "1a", 0.7709, 0.2044, 0.5317], ["Cl", "1a", 0.837, 0.2874, 0.9991], ["Cl", "1a", 0.9646, 0.5776, 0.4308]], "relaxed_in": "r²SCAN+rVV10", "starting_structure": "a guess, made by putting other elements into another crystal's structure, and relaxing or resizing it with learned potentials"}, "ground_state": {"method": "r²SCAN+rVV10", "program": "dft", "energy_above_hull_meV_per_atom": 19}, "notes_on_the_results": {"notes": ["By their coarse meshes of k-points, the list's energies can be several meV off.", "Spins are opposed in all of the La3–Re pairs at 2.56 Å and in all of the La2–Re pairs at 2.75 Å. The pairs that Cl bridges at over 140° are La–Cl–La at 5.71 to 6.00 Å (150 to 168°), all opposed. Each spin is spread over several atoms or lies between them. The spin density's absolute value adds up to 1.18 μB per formula unit, and the moments within atomic spheres, without their signs, to 0.31. The state that counts as parallel spins has a net moment of 1.00 μB per formula unit.", "This is the lowest state found from 28 collinear starts. The list's distances and energies, per La or Re atom, are from rougher runs with fewer k-points, on the structure relaxed from parallel spins. With the two compared states relaxed and with the full k-points, this state lies 1.1 meV per La or Re atom below parallel spins. Most of the moment lies outside the spheres of the atoms that count as magnetic, so these energies aren't couplings between those atoms' spins. The list leaves out the starts that lost their opposed spins, or that were compared only on other k-points, and some higher states.", "The ground state's band edges weren't searched for again with spin–orbit coupling, so its gap with that may be too wide.", "In r²SCAN+rVV10, a gap as narrow as this crystal's is often half the real one, or less."]}}